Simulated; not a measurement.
{"material": "R-3m PtCoO₂(01-12) on Fddd Sc₂Se₃(001)", "family": "metals on semiconductors and insulators", "design": {"substrate": "Sc2Se3", "film": "PtCoO2", "fit": 1}, "method": "One abrupt interface between two stoichiometric slabs in vacuum, at 0 K, with the film strained to the substrate. Indices are on the axes of each space group's standard setting. Each crystal was relaxed beforehand in r²SCAN+rVV10 in VASP. The learned potential PET-MAD ranked its faces and endings, and with D3 chose the arrangement, and but for magnetic metals and some other magnets set the film's thinning and inner displacements and each slab's far face, which DFT holds as they are. r²SCAN+rVV10 in our DFT code (PAW, 480 eV, dipole correction) relaxed up to 6 Å on each side of the interface, and the same atoms of each slab alone, for up to three pairs of endings. The values are those of the pair with the highest work of separation less the cost of its two cuts, which is the potential's less what the bare slabs gain in DFT. Band edges are those of the unstrained bulk crystals in HSE06, plus any spin–orbit shift from r²SCAN in VASP, lined up by the atoms' potentials in each slab's middle, and followed to the interface along any field there.", "check_against_measurements": {"summary": "The barriers were compared with published measurements on 249 pairs, whatever face was measured and with a pair's two barriers related by its measured gap, and were 0.45 eV off for electrons and 0.53 for holes (root mean square), with the largest misses on wide gaps. Their differences between two substrates under one metal beat predicting none, though for electrons only narrowly without the gaps of over 5 eV, but those between two metals on one substrate didn't: they were 0.44 eV off against 0.38, though 70% of those measured at 0.2 eV or more had the right sign. The works were compared with those of 62 pairs, mostly from liquid drops on ceramics or glass and then raised by 28% (the median by which the solid metals' calculated surface energies exceed their liquids' measured surface tensions), and were 0.76 J/m² too high on average, most of all on nitrides, SiC and diamond, and their differences were worse than predicting none (1.04 against 0.54 J/m²). The dipole is unchecked. Where two metals' barriers were calculated to differ by 0.65 eV or more, the measured difference was typically a third of that, so a ranking of metals is the calculation's, and may not hold in real contacts. The 25 electron barriers that were calculated at 0.6 eV or less, with 1.5 eV or more for holes, were 0.5 eV too low on average. About a fifth of the library was added after this comparison: most of its magnets, ordered alloys and semimetals, every crystal of over 24 atoms, and those with Pr, Nd or a noble gas. Eleven electron barriers with those metals, seven of them Cr's, were then 0.77 eV off, or 0.43 without Cr on BN, which was 2.2 eV too low. Three more were stopped unfinished.", "properties": {"electron barrier": {"bar": "missed, with an error in a change of substrate of 0.63 eV, against a bar of 0.40 and 1.31 for predicting no change", "least_change_taken_as_resolved": "0.65 eV"}, "hole barrier": {"bar": "missed, with an error in a change of substrate of 0.80 eV, against a bar of 0.40 and 1.71 for predicting no change", "least_change_taken_as_resolved": "0.8 eV"}}, "failed": {"a barrier's change between two metals on one substrate": "an error of 0.44 eV, against a bar of 0.40 and 0.38 for predicting no change", "work of separation": "an error in a change of 1.04 J/m², against a bar of 0.45 and 0.54 for predicting no change"}}, "warnings": ["Nothing tests whether the two crystals would react, or whether this interface could be grown. Other faces, endings or oxygen contents can give very different values."], "caution": "Some of these results are doubtful; see the notes after them.", "substrate": {"formula": "Sc2Se3", "space_group": "Fddd", "lattice_lengths_A": [7.689, 10.84, 23.003], "face": "(001)", "cells_in_the_ending": 1, "outer_planes_before_relaxing": "ScSe₂, Sc₂Se₂ at 1.9 Å", "hse06_gap_eV": 1.25, "r2scan_rvv10_gap_without_spin_orbit_coupling_eV": 0.9, "spin_orbit_coupling_included": true, "bare_ionisation_energy_eV": 5.45, "bare_electron_affinity_eV": 4.21}, "film": {"formula": "PtCoO2", "space_group": "R-3m", "lattice_lengths_A": [2.815, 2.815, 17.819], "face": "(01-12)", "cells_in_the_ending": 1, "outer_planes_before_relaxing": "O, PtCo at 0.5 Å, O at 1.1 Å, O at 2.4 Å", "note": "The lattice lengths are the unstrained crystal's, and the bare levels the strained film's.", "bare_work_function_eV": 4.97}, "fit": "7 cells of PtCoO₂(01-12) on 3 of Sc₂Se₃(001), with [6-4-21] along [010], in 125.0 Å² and 260 atoms; the film is strained by +4.0% and −0.9% in the plane and −1.1% along its normal", "values": {"electron_barrier_eV": 0.64, "hole_barrier_eV": 0.61, "work_of_separation_J_per_m2": 1.22, "shortest_distance_across_A": 2.03, "interface_dipole_eV": 0.13}, "standard_errors": {}, "definitions": {"electron_barrier_eV": "The substrate's conduction edge less the Fermi level.", "hole_barrier_eV": "The Fermi level less the substrate's valence edge.", "work_of_separation_J_per_m2": "The energy to part the interface into two relaxed slabs, with the film still strained.", "shortest_distance_across_A": "The shortest distance between an atom of the substrate and one of the film.", "interface_dipole_eV": "How far joining raises the film's levels against the substrate's, from where a common vacuum level puts them."}, "search": ["the learned potential PET-MAD, with D3's dispersion, relaxed 32 placings, and has a work of separation of 1.35 J/m² for this one", "Sc₂Se₃ ends, before relaxing and in one cell of its face, in ScSe₂, Sc₂Se₂ at 1.9 Å", "PtCoO₂ ends, before relaxing and in one cell of its face, in O, PtCo at 0.5 Å, O at 1.1 Å, O at 2.4 Å"], "other_endings": [], "bonding": "shortest distance across 2.03 Å (O–Sc, the film's atom first); contacts within 1.17 times their covalent radii and 0.7 Å of both atoms' shortest: O–Sc 4.0 per nm² at 2.03–2.37 Å, Co–Se 2.4 per nm² at 2.38–2.50 Å, Pt–Se 3.2 per nm² at 2.52–2.80 Å, Co–Sc 0.8 per nm² at 2.71 Å", "structure": {"cell_A": [[8.842, 6.271, 0.0], [-11.093, 6.271, 0.0], [0.0, 0.0, 46.08]], "symbols": "Sc Se Se Sc Se Se Sc Se Se Sc Sc Se Se Sc Se Se Sc Se Se Sc Sc Se Se Sc Se Se Sc Se Se Sc Sc Se Se Sc Se Se Sc Se Se Sc Sc Se Se Sc Se Se Sc Se Se Sc Sc Se Se Sc Se Se Sc Se Se Sc Sc Se Se Sc Se Se Sc Se Se Sc Sc Se Se Sc Se Se Sc Se Se Sc Sc Se Se Sc Se Se Sc Se Se Sc Sc Se Se Sc Se Se Sc Se Se Sc Sc Se Se Sc Se Se Sc Se Se Sc Sc Se Se Sc Se Se Sc Se Se Sc O Co Pt O O Co Pt O O Co Pt O O Co Pt O O Co Pt O O Co Pt O O Co Pt O O Co Pt O O Co Pt O O Co Pt O O Co Pt O O Co Pt O O Co Pt O O Co Pt O O Co Pt O O Co Pt O O Co Pt O O Co Pt O O Co Pt O O Co Pt O O Co Pt O O Co Pt O O Co Pt O O Co Pt O O Co Pt O O Co Pt O O Co Pt O O Co Pt O O Co Pt O O Co Pt O O Co Pt O O Co Pt O O Co Pt O O Co Pt O O Co Pt O", "substrate_atoms": 120, "positions_from_the_learned_potential_A": [[-0.03, 9.41, 6.92], [-6.8, 4.61, 6.55], [-2.1, 7.92, 6.55], [-5.55, 3.14, 8.41], [1.1, 7.79, 8.56], [-1.16, 11.03, 8.56], [-7.77, 6.28, 8.42], [-2.22, 7.88, 10.37], [-6.67, 4.67, 10.37], [-0.03, 9.41, 10.46], [-3.35, 9.41, 12.31], [-1.14, 10.94, 12.34], [1.08, 7.87, 12.34], [2.2, 6.27, 14.2], [-6.65, 4.69, 14.22], [-2.25, 7.85, 14.22], [-0.03, 9.41, 14.25], [1.12, 7.82, 16.11], [-1.17, 10.99, 16.11], [-3.35, 9.41, 16.13], [-4.45, 6.27, 18.06], [-2.27, 7.85, 18.09], [-6.63, 4.69, 18.09], [-1.13, 6.27, 19.95], [-1.15, 10.99, 19.98], [1.1, 7.82, 19.98], [-3.35, 9.41, 20.0], [-6.66, 4.74, 21.86], [-2.23, 7.8, 21.86], [-4.45, 6.27, 21.88], [-1.12, 6.28, 23.86], [1.09, 7.77, 23.87], [-1.11, 11.01, 23.82], [0.01, 9.41, 25.71], [-2.26, 7.86, 25.68], [-6.67, 4.76, 25.73], [-11.05, 6.29, 25.74], [-1.18, 10.84, 27.43], [1.2, 8.05, 27.68], [-1.58, 6.38, 27.8], [4.42, 3.14, 6.92], [6.49, 4.61, 6.55], [-8.75, 7.92, 6.55], [-3.35, 9.41, 8.41], [-5.54, 7.79, 8.56], [3.29, 4.76, 8.56], [5.52, 6.28, 8.42], [2.23, 1.61, 10.37], [-4.47, 10.94, 10.37], [4.42, 3.14, 10.46], [1.1, 3.14, 12.31], [3.31, 4.67, 12.34], [-5.56, 7.87, 12.34], [-4.45, 6.27, 14.2], [-4.45, 10.96, 14.22], [2.2, 1.58, 14.22], [-6.67, 9.41, 14.25], [-5.53, 7.82, 16.11], [3.28, 4.72, 16.11], [1.1, 3.14, 16.13], [0.0, 0.0, 18.06], [2.18, 1.58, 18.09], [-4.43, 10.96, 18.09], [-7.77, 6.27, 19.95], [3.3, 4.72, 19.98], [-5.55, 7.82, 19.98], [1.1, 3.14, 20.0], [6.63, 4.74, 21.86], [-8.88, 7.8, 21.86], [-2.25, 12.54, 21.88], [-7.79, 6.28, 23.83], [-5.56, 7.81, 23.74], [3.27, 4.75, 23.83], [-6.62, 9.4, 25.56], [-8.82, 7.83, 25.78], [6.65, 4.75, 25.66], [2.14, 6.23, 25.84], [3.44, 4.54, 27.44], [-5.36, 8.03, 27.42], [-7.59, 6.39, 27.72], [-2.23, 3.14, 6.92], [-0.15, 4.61, 6.55], [4.54, 7.92, 6.55], [1.1, 3.14, 8.41], [-1.09, 1.52, 8.56], [-3.36, 4.76, 8.56], [-1.13, 6.28, 8.42], [4.42, 7.88, 10.37], [-0.03, 4.67, 10.37], [-2.23, 3.14, 10.46], [3.3, 9.41, 12.31], [-3.33, 4.67, 12.34], [-1.11, 1.6, 12.34], [-0.0, 0.0, 14.2], [-0.0, 4.69, 14.22], [4.4, 7.85, 14.22], [-2.22, 3.14, 14.25], [-1.08, 1.55, 16.11], [-3.37, 4.72, 16.11], [3.3, 9.41, 16.13], [2.2, 6.27, 18.06], [4.37, 7.85, 18.09], [0.02, 4.69, 18.09], [5.52, 6.27, 19.95], [-3.35, 4.72, 19.98], [-1.1, 1.55, 19.98], [3.3, 9.41, 20.0], [-0.02, 4.74, 21.86], [4.41, 7.8, 21.86], [2.2, 6.27, 21.88], [5.51, 6.28, 23.78], [-1.11, 1.55, 23.8], [-3.31, 4.72, 23.75], [-2.24, 3.15, 25.62], [4.35, 7.84, 25.63], [-0.16, 4.83, 25.92], [-4.46, 6.25, 25.64], [-3.59, 4.46, 27.41], [-1.15, 1.66, 27.49], [5.49, 6.34, 27.42], [2.83, 7.01, 39.53], [4.27, 8.1, 39.06], [2.71, 5.1, 39.02], [2.86, 9.37, 38.66], [4.27, 7.74, 37.26], [2.86, 8.91, 36.8], [4.13, 5.77, 36.75], [-4.55, 3.8, 36.29], [2.86, 8.42, 34.97], [-4.55, 3.32, 34.47], [2.72, 6.45, 34.47], [-5.95, 4.49, 33.97], [-4.55, 2.84, 32.65], [-5.94, 4.01, 32.13], [4.15, 7.14, 32.17], [4.03, 5.17, 31.67], [-5.89, 3.54, 30.27], [3.98, 4.75, 29.81], [2.78, 7.83, 29.93], [2.58, 5.92, 29.52], [-0.02, 7.01, 39.53], [1.42, 8.1, 39.06], [-0.14, 5.1, 39.02], [0.02, 9.37, 38.66], [1.42, 7.74, 37.26], [0.01, 8.91, 36.8], [1.28, 5.77, 36.75], [1.45, 10.08, 36.29], [0.01, 8.42, 34.97], [1.45, 9.59, 34.47], [-0.13, 6.45, 34.47], [0.04, 10.76, 33.98], [1.45, 9.11, 32.65], [0.04, 10.28, 32.15], [1.3, 7.14, 32.2], [1.16, 5.17, 31.69], [0.04, 9.8, 30.31], [1.17, 4.76, 29.88], [-0.14, 7.82, 29.85], [-0.28, 5.83, 29.33], [5.68, 7.01, 39.53], [-1.73, 1.83, 39.06], [5.55, 5.1, 39.02], [-3.13, 3.1, 38.66], [-1.73, 1.47, 37.26], [-3.14, 2.64, 36.8], [6.98, 5.77, 36.75], [-1.7, 3.8, 36.29], [-3.14, 2.15, 34.97], [-1.7, 3.32, 34.47], [5.57, 6.45, 34.47], [-3.11, 4.49, 33.98], [-1.71, 2.84, 32.65], [-3.12, 4.02, 32.15], [7.0, 7.14, 32.21], [6.87, 5.17, 31.7], [-3.13, 3.55, 30.32], [-4.2, 11.02, 29.91], [5.57, 7.85, 29.9], [5.48, 5.89, 29.4], [-2.87, 7.01, 39.53], [-1.43, 8.1, 39.06], [-2.99, 5.1, 39.02], [-2.83, 9.37, 38.66], [-1.43, 7.74, 37.26], [-2.84, 8.91, 36.8], [-1.56, 5.77, 36.75], [-1.4, 10.08, 36.29], [-2.84, 8.42, 34.97], [-1.4, 9.59, 34.47], [-2.98, 6.45, 34.47], [-2.81, 10.76, 33.98], [-1.39, 9.12, 32.65], [-2.8, 10.29, 32.15], [-1.51, 7.16, 32.17], [-1.65, 5.18, 31.69], [-2.79, 9.85, 30.3], [-1.68, 4.68, 29.9], [-2.91, 7.9, 29.94], [-2.98, 5.99, 29.44], [-5.72, 7.01, 39.53], [-4.28, 8.1, 39.06], [-5.84, 5.1, 39.02], [-5.68, 9.37, 38.66], [-4.28, 7.74, 37.26], [-5.69, 8.91, 36.8], [-4.41, 5.77, 36.75], [-4.25, 10.08, 36.29], [-5.69, 8.42, 34.97], [-4.25, 9.59, 34.47], [-5.82, 6.45, 34.47], [5.43, 4.48, 33.98], [-4.25, 9.11, 32.65], [5.43, 4.0, 32.14], [-4.4, 7.14, 32.17], [-4.53, 5.18, 31.61], [-5.67, 9.8, 30.29], [-4.46, 4.76, 29.74], [-5.82, 7.79, 29.85], [-6.01, 5.83, 29.26], [-8.56, 7.01, 39.53], [-7.13, 8.1, 39.06], [-8.68, 5.1, 39.02], [2.57, 3.1, 38.66], [-7.13, 7.74, 37.26], [2.56, 2.64, 36.8], [-7.26, 5.77, 36.75], [4.0, 3.8, 36.29], [2.56, 2.15, 34.97], [4.0, 3.32, 34.47], [-8.67, 6.45, 34.47], [2.59, 4.49, 33.98], [4.0, 2.84, 32.65], [2.58, 4.01, 32.16], [-7.21, 7.15, 32.18], [-7.35, 5.18, 31.69], [2.56, 3.56, 30.31], [-7.33, 4.68, 29.9], [-8.64, 7.87, 29.92], [-8.69, 5.93, 29.43], [-0.32, 0.73, 39.53], [1.12, 1.83, 39.06], [-2.69, 11.38, 39.02], [-0.28, 3.1, 38.66], [1.12, 1.47, 37.26], [-0.29, 2.64, 36.8], [-10.11, 5.77, 36.75], [1.15, 3.8, 36.29], [-0.29, 2.15, 34.97], [1.15, 3.32, 34.47], [8.42, 6.45, 34.47], [-0.26, 4.49, 33.98], [1.14, 2.84, 32.65], [-0.26, 4.0, 32.16], [0.99, 0.87, 32.18], [-1.37, 11.45, 31.66], [-0.26, 3.51, 30.3], [-1.35, 11.04, 29.79], [-0.39, 1.51, 29.91], [-2.8, 12.13, 29.44]], "relaxed_positions_A": [[-0.03, 9.41, 6.92], [-6.8, 4.61, 6.55], [-2.1, 7.92, 6.55], [-5.55, 3.14, 8.41], [1.1, 7.79, 8.56], [-1.16, 11.03, 8.56], [-7.77, 6.28, 8.42], [-2.22, 7.88, 10.37], [-6.67, 4.67, 10.37], [-0.03, 9.41, 10.46], [-3.35, 9.41, 12.31], [-1.14, 10.94, 12.34], [1.08, 7.87, 12.34], [2.2, 6.27, 14.2], [-6.65, 4.69, 14.22], [-2.25, 7.85, 14.22], [-0.03, 9.41, 14.25], [1.12, 7.82, 16.11], [-1.17, 10.99, 16.11], [-3.35, 9.41, 16.13], [-4.45, 6.27, 18.06], [-2.27, 7.85, 18.09], [-6.63, 4.69, 18.09], [-1.13, 6.27, 19.95], [-1.15, 10.99, 19.98], [1.1, 7.82, 19.98], [-3.35, 9.41, 20.0], [-6.66, 4.74, 21.86], [-2.23, 7.8, 21.86], [-4.45, 6.27, 21.88], [-1.12, 6.28, 23.86], [1.09, 7.78, 23.88], [-1.12, 11.01, 23.82], [0.0, 9.4, 25.7], [-2.27, 7.86, 25.69], [-6.69, 4.77, 25.74], [-11.06, 6.31, 25.71], [-1.19, 10.86, 27.44], [1.19, 8.06, 27.69], [-1.59, 6.38, 27.8], [4.42, 3.14, 6.92], [6.49, 4.61, 6.55], [-8.75, 7.92, 6.55], [-3.35, 9.41, 8.41], [-5.54, 7.79, 8.56], [3.29, 4.76, 8.56], [5.52, 6.28, 8.42], [2.23, 1.61, 10.37], [-4.47, 10.94, 10.37], [4.42, 3.14, 10.46], [1.1, 3.14, 12.31], [3.31, 4.67, 12.34], [-5.56, 7.87, 12.34], [-4.45, 6.27, 14.2], [-4.45, 10.96, 14.22], [2.2, 1.58, 14.22], [-6.67, 9.41, 14.25], [-5.53, 7.82, 16.11], [3.28, 4.72, 16.11], [1.1, 3.14, 16.13], [0.0, 0.0, 18.06], [2.18, 1.58, 18.09], [-4.43, 10.96, 18.09], [-7.77, 6.27, 19.95], [3.3, 4.72, 19.98], [-5.55, 7.82, 19.98], [1.1, 3.14, 20.0], [6.63, 4.74, 21.86], [-8.88, 7.8, 21.86], [-2.25, 12.54, 21.88], [-7.78, 6.27, 23.81], [-5.56, 7.81, 23.74], [3.26, 4.77, 23.85], [-6.62, 9.4, 25.55], [-8.83, 7.84, 25.75], [6.65, 4.76, 25.67], [2.14, 6.26, 25.84], [3.46, 4.53, 27.46], [-5.41, 8.01, 27.42], [-7.65, 6.39, 27.69], [-2.23, 3.14, 6.92], [-0.15, 4.61, 6.55], [4.54, 7.92, 6.55], [1.1, 3.14, 8.41], [-1.09, 1.52, 8.56], [-3.36, 4.76, 8.56], [-1.13, 6.28, 8.42], [4.42, 7.88, 10.37], [-0.03, 4.67, 10.37], [-2.23, 3.14, 10.46], [3.3, 9.41, 12.31], [-3.33, 4.67, 12.34], [-1.11, 1.6, 12.34], [0.0, 0.0, 14.2], [-0.0, 4.69, 14.22], [4.4, 7.85, 14.22], [-2.22, 3.14, 14.25], [-1.08, 1.55, 16.11], [-3.37, 4.72, 16.11], [3.3, 9.41, 16.13], [2.2, 6.27, 18.06], [4.37, 7.85, 18.09], [0.02, 4.69, 18.09], [5.52, 6.27, 19.95], [-3.35, 4.72, 19.98], [-1.1, 1.55, 19.98], [3.3, 9.41, 20.0], [-0.02, 4.74, 21.86], [4.41, 7.8, 21.86], [2.2, 6.27, 21.88], [5.51, 6.28, 23.77], [-1.12, 1.56, 23.79], [-3.31, 4.73, 23.77], [-2.23, 3.15, 25.62], [4.35, 7.85, 25.63], [-0.16, 4.85, 25.94], [-4.48, 6.26, 25.64], [-3.6, 4.46, 27.43], [-1.13, 1.66, 27.48], [5.51, 6.35, 27.43], [2.83, 7.0, 39.57], [4.27, 8.1, 39.1], [2.71, 5.1, 39.05], [2.87, 9.37, 38.69], [4.27, 7.74, 37.29], [2.86, 8.91, 36.83], [4.13, 5.77, 36.78], [-4.54, 3.8, 36.32], [2.86, 8.42, 35.0], [-4.55, 3.31, 34.51], [2.72, 6.45, 34.51], [-5.95, 4.49, 34.01], [-4.54, 2.83, 32.68], [-5.93, 4.01, 32.16], [4.16, 7.13, 32.21], [4.04, 5.17, 31.69], [-5.89, 3.54, 30.31], [3.98, 4.76, 29.83], [2.79, 7.82, 29.97], [2.58, 5.93, 29.54], [-0.02, 7.0, 39.57], [1.42, 8.1, 39.1], [-0.14, 5.1, 39.05], [0.02, 9.37, 38.69], [1.42, 7.74, 37.29], [0.01, 8.91, 36.83], [1.29, 5.77, 36.78], [1.45, 10.07, 36.32], [0.01, 8.42, 35.0], [1.45, 9.58, 34.51], [-0.13, 6.45, 34.51], [0.04, 10.76, 34.01], [1.45, 9.1, 32.68], [0.04, 10.28, 32.18], [1.31, 7.14, 32.22], [1.17, 5.18, 31.72], [0.04, 9.79, 30.34], [1.18, 4.77, 29.91], [-0.15, 7.81, 29.9], [-0.28, 5.84, 29.36], [5.68, 7.0, 39.57], [-1.73, 1.83, 39.1], [5.56, 5.1, 39.05], [-3.13, 3.09, 38.69], [-1.73, 1.47, 37.29], [-3.14, 2.63, 36.83], [6.98, 5.77, 36.78], [-1.7, 3.8, 36.32], [-3.14, 2.15, 35.0], [-1.7, 3.31, 34.51], [5.57, 6.45, 34.51], [-3.11, 4.49, 34.01], [-1.71, 2.83, 32.69], [-3.11, 4.01, 32.18], [7.0, 7.13, 32.23], [6.87, 5.18, 31.73], [-3.12, 3.55, 30.35], [-4.18, 11.03, 29.92], [5.57, 7.85, 29.93], [5.49, 5.89, 29.41], [-2.87, 7.0, 39.57], [-1.43, 8.1, 39.1], [-2.99, 5.1, 39.05], [-2.83, 9.37, 38.69], [-1.43, 7.74, 37.29], [-2.84, 8.91, 36.83], [-1.56, 5.77, 36.78], [-1.4, 10.07, 36.32], [-2.84, 8.42, 35.0], [-1.4, 9.58, 34.51], [-2.97, 6.45, 34.51], [-2.81, 10.76, 34.02], [-1.39, 9.11, 32.68], [-2.8, 10.28, 32.18], [-1.51, 7.15, 32.21], [-1.65, 5.19, 31.73], [-2.78, 9.85, 30.34], [-1.67, 4.69, 29.92], [-2.91, 7.89, 29.97], [-2.96, 5.98, 29.46], [-5.71, 7.0, 39.57], [-4.28, 8.1, 39.1], [-5.83, 5.1, 39.05], [-5.68, 9.37, 38.69], [-4.28, 7.74, 37.29], [-5.69, 8.91, 36.83], [-4.41, 5.77, 36.78], [-4.25, 10.07, 36.32], [-5.69, 8.42, 35.0], [-4.25, 9.58, 34.51], [-5.82, 6.45, 34.51], [5.44, 4.49, 34.01], [-4.25, 9.1, 32.68], [5.43, 4.0, 32.17], [-4.39, 7.13, 32.21], [-4.52, 5.19, 31.66], [-5.67, 9.79, 30.32], [-4.46, 4.77, 29.76], [-5.82, 7.78, 29.9], [-5.99, 5.84, 29.3], [-8.56, 7.0, 39.57], [-7.12, 8.1, 39.1], [-8.68, 5.1, 39.05], [2.57, 3.09, 38.69], [-7.12, 7.74, 37.29], [2.56, 2.63, 36.83], [-7.26, 5.77, 36.78], [4.0, 3.8, 36.32], [2.56, 2.15, 35.0], [4.0, 3.31, 34.51], [-8.67, 6.45, 34.51], [2.59, 4.49, 34.02], [4.0, 2.83, 32.68], [2.59, 4.01, 32.18], [-7.21, 7.14, 32.21], [-7.34, 5.18, 31.72], [2.57, 3.57, 30.35], [-7.32, 4.69, 29.91], [-8.63, 7.87, 29.94], [-8.68, 5.93, 29.45], [-0.32, 0.73, 39.57], [1.12, 1.83, 39.1], [-2.69, 11.37, 39.05], [-0.28, 3.09, 38.69], [1.12, 1.47, 37.29], [-0.29, 2.63, 36.83], [-10.1, 5.77, 36.78], [1.15, 3.8, 36.32], [-0.29, 2.15, 35.0], [1.15, 3.31, 34.51], [8.42, 6.45, 34.51], [-0.26, 4.49, 34.02], [1.15, 2.83, 32.68], [-0.26, 4.0, 32.19], [1.01, 0.86, 32.22], [-1.36, 11.45, 31.7], [-0.26, 3.51, 30.34], [-1.34, 11.04, 29.81], [-0.39, 1.5, 29.95], [-2.8, 12.14, 29.47]], "largest_force_eV_per_A": 0.025}, "notes_on_the_results": {"known_limit": "Against measurements of liquid metals on crystals with a gap, this method's works of separation did worse than predicting no change. They are those of ideal, clean faces, and can be many times the measured ones, above all on diamond, SiC and nitrides. Our DFT code often warns that a k-mesh, which is shifted off Γ, lacks the crystal's symmetry. For 107 bulk crystals with that warning, the HSE06 gaps were within 0.1 eV of VASP's. Its effect on the slabs is untested. "}, "run_times": ["structure search with the learned potential PET-MAD and D3 (260 atoms): 486 s on 16 vCPUs (AMD EPYC).", "r²SCAN+rVV10 potentials and edges of a bulk crystal in our DFT code (20 atoms): 9 s on 16 vCPUs (AMD EPYC).", "HSE06 band edges of a bulk crystal in our DFT code (20 atoms): 35 s on 60 vCPUs (AMD EPYC).", "r²SCAN+rVV10 relaxation of a slab in our DFT code, 3 runs (120 to 260 atoms): 69 to 2,431 s each on 16 vCPUs (AMD EPYC, Intel Xeon).", "r²SCAN+rVV10 single point of a slab in our DFT code (260 atoms): 752 s on 60 vCPUs (AMD EPYC).", "r²SCAN+rVV10 single point of a slab in our DFT code, 2 runs (120 to 140 atoms): 188 to 548 s each on 16 vCPUs (Intel Xeon)."]}